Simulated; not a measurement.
{"formula": "YNb4S8", "space_group": "P6_3/mmc", "property": "magnetic ground state among collinear orders", "method": {"name": "r²SCAN", "program": "dft", "known_error": "On metals with no moment on V to Ni or in an f shell in our tests, it told rightly whether a magnet has a net moment or is an antiferromagnet in 4 of 7, gave moments to 7 of 18 that have no magnetic order, and made weak magnets' moments several times too large. Its competing phases and elements may have used any of our builds. Put on one zero, their energies agreed within 0.13 meV per atom in nine of ten, but about one magnetic run in fifty ended in another state."}, "notes": ["The moments are spins alone, and a site's is that within a sphere whose radius is about 0.4 of its atom's shortest bond.", "A label such as Nb2 counts that element's sites, in the structure's order."], "caution": "Some of these results are doubtful; see the notes after them.", "structure": {"cell": {"a": 6.727, "c": 13.725}, "sites": [["Y", "2a", 0, 0, 0], ["Nb", "2b", 0, 0, 0.25], ["Nb", "6h", 0.494, 0.988, 0.25], ["S", "4f", "1/3", "2/3", 0.1344], ["S", "12k", 0.1685, 0.337, 0.6369]], "relaxed_in": "r²SCAN", "starting_structure": "a guess, made by putting other elements into another crystal's structure, and relaxing or resizing it with learned potentials"}, "values": {"magnetic_order": "ferromagnetic", "kind_of_order_is_decided_in_this_method": false, "net_moment_μB_per_formula_unit": 0.48, "magnetisation_T": 0.021, "site_moments_μB": {"Nb2": 0.08}, "spin_polarisation_at_fermi_level_percent": -22, "list_of_orders": [{"order": "parallel spins", "energy_meV_per_magnetic_atom": 0}, {"order": "no moments", "energy_meV_per_magnetic_atom": 4.9}]}, "ground_state": {"method": "r²SCAN", "program": "dft", "energy_above_hull_meV_per_atom": 0}, "notes_on_the_results": {"notes": ["By their coarse meshes of k-points, the list's energies can be several meV off.", "The polarisation is averaged over about 0.1 eV, and is negative since it favours the minority spin.", "The magnetic order is undecided, since the lowest states are too close to rank with confidence. One of them has no moments, and the values are for another. DFT often gives a metal weak moments that the real one lacks, so this one's may not be real.", "No state is clearly lower than this one, of those found from seven collinear starts. The list's distances and energies, per magnetic atom, are from rougher runs with fewer k-points, on the structure relaxed from parallel spins. With the two compared states relaxed and with the full k-points, the best other state lies 1.2 meV per magnetic atom higher. One rougher run, whose opposed spins are slight within the atomic spheres, ended 1.8 meV per magnetic atom above parallel spins, and isn't counted among the other states. The atoms that count as magnetic here are 3/4 of the Nb.", "The ground state's Fermi level lies about 0.8 eV below a gap of about 0.5 eV, with 2 holes between them for every 26 atoms."]}}